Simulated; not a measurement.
{"property": "segregation of a dopant, solute or vacancy to a planar fault", "host": "SiC", "host_structure": "zinc-blende", "fault": "extrinsic stacking fault on (1 1 1)", "guest": "Zr on a site of Si, neutral", "series": ["Guests on sites of Si at the extrinsic stacking fault on (1 1 1) in zinc-blende SiC"], "definition": "A segregation energy is that of the cell with the guest at a site, less that with it at the reference, 11.6 Å from the fault's middle. A negative one means that the fault binds the guest. The record is for this charge alone, which needn't be the stable one.", "method": "r²SCAN, with plane waves and PAW, in a fixed periodic cell of 240 sites, in which the faults lie 25 Å apart and the guest 10.7 Å from its images. The learned potential PET-MAD, which knows no charge, relaxed 24 starts, with the guest or its neighbours pushed off each site. r²SCAN relaxed every atom, from each ideal site, shaken and without symmetry. The plane waves faded out smoothly about a cutoff of 390 eV, with Gaussian smearing of 0.01 eV, and energies are taken to zero width. The k-mesh was 2×2×1, shifted off Γ. The DFT code's search for lower electronic states ran on each final structure, and included magnetic ones. HSE06 and PBEsol repeated the main sites as single points on r²SCAN's structures, at 390 and 390 eV. The structures were scaled by 1.000 for PBEsol, which brings the pure host to that functional's own volume. There is no spin–orbit coupling, and no vibration or temperature. Neighbours are listed out to 2.30 Å, or to 1.22 times the nearest one's distance if that is more.", "known_errors": "No segregation energy has been checked against a measurement. Wider or longer cells moved ten guests' energies by 0.003 eV (3%) on average, and at most by 0.019. A search with about three times the starts, and harder shakes, changed one of 32 cases drawn at random by over 0.01 eV: an interstitial H, by 0.08. None of those guests had a lone pair.", "segregation_energy_on_the_site_nearest_the_fault's_middle_eV": {"r2SCAN": -0.216, "HSE06": -0.224, "PBEsol": -0.168}, "agreement": "The methods agree on the sign. They span 0.056, or 28% of their mean size.", "sites": [{"height_ang": -0.95, "segregation_energy_eV": {"r2SCAN": -0.216, "HSE06": -0.224, "PBEsol": -0.168}, "r2SCAN": {"without_the_guest": {"stacking": "cubic", "neighbours_ang": "4 C at 1.885", "bader_charge_e": 2.9}, "neighbours_ang": "3 C at 2.110, 1 C at 2.135", "move_off_the_site_ang": 0.07, "bader_charge_e": 2.06, "gap_on_a_mesh_that_misses_the_band_edges_eV": 2.24}}, {"height_ang": 1.57, "segregation_energy_eV": {"r2SCAN": 0.037, "HSE06": 0.025, "PBEsol": 0.062}, "r2SCAN": {"without_the_guest": {"stacking": "hexagonal", "neighbours_ang": "3 C at 1.888, 1 C at 1.893", "bader_charge_e": 2.88}, "neighbours_ang": "4 C at 2.107", "move_off_the_site_ang": 0.0, "bader_charge_e": 2.03, "gap_on_a_mesh_that_misses_the_band_edges_eV": 2.27}}, {"height_ang": -3.47, "segregation_energy_eV": {"r2SCAN": 0.027}, "r2SCAN": {"without_the_guest": {"stacking": "hexagonal", "neighbours_ang": "3 C at 1.888, 1 C at 1.893", "bader_charge_e": 2.88}, "neighbours_ang": "1 C at 2.103, 3 C at 2.108", "move_off_the_site_ang": 0.0, "bader_charge_e": 2.03, "gap_on_a_mesh_that_misses_the_band_edges_eV": 2.23}}, {"height_ang": 4.09, "segregation_energy_eV": {"r2SCAN": -0.206}, "r2SCAN": {"without_the_guest": {"stacking": "cubic", "neighbours_ang": "4 C at 1.885", "bader_charge_e": 2.9}, "neighbours_ang": "3 C at 2.110, 1 C at 2.135", "move_off_the_site_ang": 0.07, "bader_charge_e": 2.06, "gap_on_a_mesh_that_misses_the_band_edges_eV": 2.26}}, {"height_ang": -11.01, "segregation_energy_eV": {"r2SCAN": 0.0}, "r2SCAN": {"without_the_guest": {"stacking": "cubic", "neighbours_ang": "4 C at 1.886", "bader_charge_e": 2.89}, "neighbours_ang": "3 C at 2.106, 1 C at 2.112", "move_off_the_site_ang": 0.0, "bader_charge_e": 2.02, "gap_on_a_mesh_that_misses_the_band_edges_eV": 2.23}}, {"height_ang": 11.64, "role": "the reference", "stands_at_eV": 0.0, "r2SCAN": {"without_the_guest": {"stacking": "cubic", "neighbours_ang": "4 C at 1.886", "bader_charge_e": 2.89}, "neighbours_ang": "3 C at 2.106, 1 C at 2.112", "move_off_the_site_ang": 0.0, "bader_charge_e": 2.02, "gap_on_a_mesh_that_misses_the_band_edges_eV": 2.24}}], "change_in_the_fault's_energy_for_each_percent_of_those_sites_mJ_per_m2": {"about": "It's an estimate for dilute guests spread at random, with no segregation. One part sums the energies on the 4 atomic planes of Si nearest the fault, and is uncertain by about 0.4, from the reference alone. The other is from the fault's own stress, as each per cent changes the lattice by +0.176%, taken as alike along all axes.", "r2SCAN": -4.9, "its_parts": {"from_the_sites": -7.0, "from_the_lattice": 2.0}}, "relaxation_volume_at_the_reference_from_the_cell's_pressure_r2SCAN_ang3": 10.9, "clean_fault_r2SCAN": {"energy_mJ_per_m2": -1.5, "expansion_along_the_normal_ang": 0.015, "volume_for_each_site_ang3": 10.34}, "perfect_crystal_r2SCAN": {"space_group": "F-43m (216)", "unstrained_cell_to_which_the_indices_refer": {"a_ang": 4.356, "b_ang": 4.356, "c_ang": 4.356, "alpha": 90.0, "beta": 90.0, "gamma": 90.0}, "bulk_modulus_at_fixed_shape_and_sites_GPa": 227, "unstrained_gap_eV": 1.72}, "structures_r2SCAN": {"about": "The atoms are those nearest the guest, in Å from it, with z along the fault's normal.", "cell_ang": [[9.241, -5.336, 0.0], [0.0, 10.671, 0.0], [0.0, 0.0, 25.167]], "at_a_height_of_-0.95_ang": ["Zr 0.000 0.000 0.000", "C -1.743 -1.006 -0.633", "C 1.743 -1.006 -0.633", "C 0.000 2.013 -0.633", "C 0.000 0.000 2.135", "C 0.000 0.000 -3.025", "Si -1.590 -0.918 -2.474", "Si 1.590 -0.918 -2.474", "Si 0.000 1.836 -2.474", "Si -1.576 -2.706 0.067", "Si -3.132 -0.012 0.068", "Si 1.556 2.718 0.068", "Si 3.132 -0.012 0.068", "Si 1.577 -2.706 0.068", "Si -1.555 2.718 0.068", "Si 1.551 0.896 2.627", "Si 0.000 -1.791 2.627", "Si -1.551 0.896 2.627"], "at_the_reference": ["Zr 0.000 0.000 0.000", "C 1.717 0.991 -0.711", "C 0.000 -1.983 -0.711", "C -1.717 0.991 -0.711", "C 0.000 0.000 2.112", "Si 1.572 2.701 -0.013", "Si 3.125 0.011 -0.013", "Si -1.553 -2.712 -0.013", "Si 1.553 -2.712 -0.013", "Si -3.125 0.011 -0.013", "Si -1.572 2.701 -0.013", "Si -1.556 -0.899 2.563", "Si 1.556 -0.899 2.563", "Si 0.000 1.797 2.563", "Si 1.572 0.908 -2.559", "Si 0.000 -1.815 -2.559", "Si -1.572 0.908 -2.559"]}, "run_times": ["r²SCAN relaxation of the perfect crystal, in the DFT code (2 atoms): 8 s on 8 vCPUs (AMD EPYC).", "r²SCAN relaxation of a fault, with single points of it and of the perfect crystal, in the DFT code (20 atoms): 52 s on 16 vCPUs (Intel Xeon 6975P-C).", "a search of a guest's sites and forms on the learned potential PET-MAD (240 atoms): 169 s on 16 vCPUs (AMD EPYC).", "r²SCAN runs of the wide cell without a guest, in the DFT code, 2 runs (240 atoms): 19 to 117 s each on 16 vCPUs (AMD EPYC 9755).", "r²SCAN relaxation and single point of a guest at one site, in the DFT code, 6 runs (240 atoms): 168 to 341 s each on 16 vCPUs (AMD EPYC, Intel Xeon).", "HSE06 single points on r²SCAN's structures, in the DFT code (240 atoms): 1,127 s on 32 vCPUs (AMD EPYC 9755).", "PBEsol search for the perfect crystal's volume, in the DFT code (2 atoms): 3 s on 8 vCPUs (AMD EPYC).", "PBEsol single points on r²SCAN's structures, in the DFT code, 3 runs (240 atoms): 70 to 100 s each on 16 vCPUs (AMD EPYC, Intel Xeon)."]}